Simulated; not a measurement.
{"formula": "RbHP2O6", "space_group": "C2/c", "property": "Bader charges", "method": {"name": "r²SCAN, with Bader's analysis of the density", "program": "our DFT code", "known_error": "In our tests on over 100 crystals, our DFT code's and VASP's mean charges of an element differed by 0.01 e in the median, and by about 0.3 e at most, in perchlorates, where our DFT code's match a calculation with all the electrons."}, "notes": ["Sites are numbered by element in the order of the structure's list, and are given only where an element's atoms differ by 0.05 e or more.", "A Bader charge is not an oxidation state: in a salt it's usually smaller, and in an alloy it also counts how the atoms share the space.", "Our own script averages the atoms' charges, and gives any maximum of the density on a bond between two like atoms of a non-metal or metalloid to those atoms.", "The remaining notes are on the crystal's structure and ground state.", "The gap in r²SCAN is typically 20 to 30% too narrow, by our tests."], "values": {"mean_charges_e": {"Rb": 0.92, "H": 0.68, "P": 3.86, "O": -1.55}, "charges_of_unlike_sites_e": {"O1": -1.51, "O2": -1.61, "O3": -1.55}, "mean_basin_volumes_Å3": {"Rb": 27.6, "H": 1.1, "P": 3.0, "O": 17.4}}, "structure": {"cell": {"a": 10.53, "b": 12.567, "c": 4.593, "beta": 105.32}, "sites": [["Rb", "4e", 0, 0.1419, 0.25], ["H", "4e", 0, 0.6532, 0.25], ["P", "8f", 0.1907, 0.4295, 0.0838], ["O", "8f", 0.0983, 0.3397, 0.9513], ["O", "8f", 0.1468, 0.4663, 0.3771], ["O", "8f", 0.1665, 0.0893, 0.8487]], "relaxed_in": "r²SCAN", "starting_structure": "a guess, made by putting other elements into another crystal's structure, and relaxing or resizing it with learned potentials"}, "ground_state": {"method": "r²SCAN", "program": "our DFT code", "energy_above_hull_meV_per_atom": 0, "magnetic_order": "none"}, "notes_on_the_results": {"notes": ["The basins leave out 5% of the cell, where the density is under 0.001 electrons per bohr³."]}, "run_times": {"this_property": ["Our DFT code, r²SCAN single point with Bader charges (20 atoms, 135 k-points): 15 s on 16 vCPUs (Intel Xeon)."]}}